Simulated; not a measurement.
{"property": "binding of a point defect to a dislocation", "host": "Ir", "host_structure": "fcc", "dislocation": "1/2⟨110⟩ edge dislocation", "burgers_vector": "1/2⟨110⟩, 2.71 Å long", "line": "⟨112⟩", "glide_plane": "{111}", "defect": "Zn in place of Ir", "series": ["Substitutes for Ir, and its vacancy, at the 1/2⟨110⟩ edge dislocation in Ir, by defect", "Zn in place of Ir at the dislocations of Ir, by dislocation", "Substitutional Zn at the 1/2⟨110⟩ edge dislocation in fcc elements, by host"], "definition": "The defect's energy in the perfect crystal less that at its best place found at the core, each over the same cell without it, so that a positive value means attraction. The defect is defined by the atoms added and removed, and may take any shape.", "cell": "A periodic cell of 744 atoms, 9.4 Å long along the line, has two straight dislocations of opposite sign. Each lies 24 Å from the nearest other, and the cell was strained to cancel its mean normal stresses across the line, which leaves shear stresses of up to 1.7 GPa. Like dislocations repeat every 42 Å on a glide plane, which makes a split or spread core narrower than a lone one. One dislocation takes the defect.", "method": "Plane-wave PAW DFT in our DFT code, at 0 K, with no vibrations or spin–orbit coupling. Every run has a cutoff of 330 eV (the middle of its fade, and below the program's default for many elements), with our DFT code's larger frozen core for Ir, and Gaussian smearing of 0.25 eV. PBEsol relaxed the structures, at its own lattice. The values in r²SCAN and RPBE are single points on those, scaled to each one's own volume. Each supercell's energy follows our DFT code's search for lower electronic states, magnetic ones included. The reference is a perfect supercell of 288 atoms with the same length along the line. Forces are under 0.02 eV/Å, with the atoms over 11 Å across the line from the defect held, on a 1×1×2 k-mesh that is shifted by a quarter step. Half-shifted meshes of 2×2×7 and 3×3×7 in the two cells, run from the same moments with no new search, change PBEsol's binding by -0.05 eV, which is added to each method's value. They also decide between places within 0.08 eV.", "search": "At the core the learned potential PET-MAD made 47 relaxations, from unlike sites and from random leaps. DFT relaxed 6 structures: the lowest of those and some sites picked for their strain or bonding. The perfect crystal was searched likewise, with 1 in DFT.", "known_errors": "This kind of calculation narrowly missed its check against measurements. r²SCAN gave 9 of 13 bindings within a factor of 1.5 (median error 18%), while H in Al, N in Fe, O in Ta and Ag in Al were 36 to 70% too weak. Differences between like cases had 13 of 16 signs right, but a median error of 53%, where 50% was allowed. That covers only the hosts Al, Fe, Ni, Cu, Ag, Ta and W. In a test with embedded-atom potentials, this cell bound a vacancy 16% more strongly in Al and 26% more strongly in Cu than a cell over twice as wide. In 5 DFT repeats, a line at least half as long again changed the binding by 0.015 eV (3%) on average. In 11 random cases, a search twice as wide and from another seed changed none by over 0.03 eV (3%). On nine bindings in Al, Cu, Mo and W, eight of them in smaller cells, r²SCAN in VASP differed by 0.012 eV (2%) on average, and by at most 0.035 eV (9%). On 27 in Al, Nb and Ta it differed by 0.029 eV (4%) on average, and most for Fe, whose moments differed too: by 0.12 eV (14%) in Ta, and by 0.23 eV in Nb, where our DFT code found no binding. In 58 tests of r²SCAN, PBEsol and RPBE on small cells, these settings gave forces within 0.5% of those at 600 eV with the default cores.", "binding_energy_eV": {"PBEsol": 0.57, "r²SCAN": 0.6, "RPBE": 0.57}, "agreement": "All find attraction. They span 0.03 eV, or 5% of their mean size.", "by_place": {"about": "PBEsol's binding at each unlike place that it relaxed, on the relaxations' mesh, plus the finer meshes' change of the best place's binding. So the other rows can be 0.1 eV off.", "columns": ["x from the core's middle (Å)", "y", "the clean site's volume (% over the crystal's)", "nearest atoms", "binding (eV)"], "rows": [[-3.2, 1.3, 8.3, "12 Ir at 2.59–3.07 Å", 0.57], [-1.5, -0.9, -1.8, "12 Ir at 2.52–3.06 Å", 0.49], [2.4, -0.9, -1.9, "11 Ir at 2.52–2.82 Å", 0.49], [-4.0, -0.9, -2.1, "11 Ir at 2.53–2.79 Å", 0.41], [3.7, -3.2, -3.4, "12 Ir at 2.59–2.77 Å", 0.11], [18.2, -0.3, 0.0, "12 Ir at 2.70–2.73 Å", -0.01, "between the dislocations"]]}, "structures_in_PBEsol": {"about": "Of the main states. Atoms are given in Å from the guest, with z along the line, and at the core y normal to {111}. The crystal's nearest neighbours are 2.71 Å apart. A Löwdin charge depends on its basis, and suits only a comparison of the two places.", "clean_core": {"atoms_unlike_the_crystal's_by_common_neighbour_analysis_in_4.69_ang_of_line": {"hcp": 8, "other": 9}}, "at_the_core": {"ang_from_the_core's_middle": 3.4, "side": "away from the extra half-plane (stretched)", "clean_site's_Voronoi_volume_percent_over_the_crystal's": 8.3, "nearest_atoms": "12 Ir at 2.59–3.07 Å", "ang_off_its_site": 0.05, "host_atoms_that_moved_over_0.3_bonds": 0, "Lowdin_charge_e": 1.01, "moment_added_to_the_cell_muB": 0.0, "atoms": ["Zn 0.00 0.00 0.00", "Ir 0.42 -2.26 -1.19", "Ir -1.40 2.16 0.62", "Ir 1.54 2.10 0.67", "Ir -1.41 0.02 2.32", "Ir 0.01 2.10 -1.74", "Ir -0.87 -2.29 1.20", "Ir 1.61 -0.01 -2.24", "Ir 1.55 -0.03 2.44", "Ir -1.62 0.00 -2.50", "Ir 1.70 -2.26 1.12", "Ir -3.04 0.07 -0.18", "Ir 3.07 -0.02 0.09", "Ir -2.14 -2.22 -1.11", "Ir 0.08 2.12 2.99", "Ir 2.98 -2.27 -1.23", "Ir -2.80 2.25 -1.74", "Ir 3.03 2.12 -1.63"]}, "in_the_perfect_crystal": {"nearest_atoms": "12 Ir at 2.71–2.72 Å", "ang_off_its_site": 0.0, "host_atoms_that_moved_over_0.3_bonds": 0, "Lowdin_charge_e": 1.04, "moment_added_to_the_cell_muB": 0.0, "atoms": ["Zn 0.00 0.00 0.00", "Ir 1.36 0.00 2.35", "Ir -1.36 0.00 -2.35", "Ir 1.36 -2.21 -0.78", "Ir -1.36 2.22 0.78", "Ir -1.36 0.00 2.35", "Ir 1.36 0.00 -2.35", "Ir 0.00 -2.22 1.57", "Ir 0.00 2.22 -1.57", "Ir 2.72 0.00 0.00", "Ir -1.36 -2.22 -0.78", "Ir 1.36 2.22 0.78", "Ir -2.72 0.00 0.00", "Ir 2.70 -2.20 1.56", "Ir -2.70 -2.20 1.56", "Ir 2.70 2.21 -1.56", "Ir -2.70 2.21 -1.56", "Ir 0.00 -2.20 -3.12", "Ir 0.00 2.20 3.12"]}}, "run_times": ["PBEsol relaxation of the host alone in the dipole's cell, with a search for lower electronic states, in our DFT code (744 atoms): 332 s on one H200.", "a search of a defect's sites and shapes, with the learned potential PET-MAD, 2 runs (288 to 744 atoms): 118 to 164 s each on 16 vCPUs (AMD EPYC).", "PBEsol relaxation of the defect in the dipole's cell, with a search for lower electronic states, in our DFT code, 4 runs (744 atoms): 308 to 344 s each on one H200.", "PBEsol relaxation of the defect in the dipole's cell, with a search for lower electronic states, in our DFT code, 2 runs (744 atoms): 304 to 333 s each on one H100.", "PBEsol single point of the host alone in the dipole's cell, on a finer mesh, in our DFT code (744 atoms): 432 s on one H100.", "PBEsol single point of the defect in the dipole's cell, on a finer mesh, in our DFT code (744 atoms): 329 s on one H200.", "PBEsol single point of the defect in the dipole's cell, on a finer mesh, in our DFT code (744 atoms): 412 s on one H100.", "r²SCAN single point of the defect in the dipole's cell, with a search for lower electronic states, in our DFT code (744 atoms): 424 s on one H200.", "r²SCAN single point of the host alone in the dipole's cell, with a search for lower electronic states, in our DFT code (744 atoms): 437 s on one H100.", "RPBE single point of the defect in the dipole's cell, with a search for lower electronic states, in our DFT code (744 atoms): 254 s on one H200.", "RPBE single point of the host alone in the dipole's cell, with a search for lower electronic states, in our DFT code (744 atoms): 259 s on one H100.", "PBEsol relaxation of the host alone in the perfect supercell, with a search for lower electronic states, in our DFT code (288 atoms): 1,248 s on 16 vCPUs (AMD EPYC).", "PBEsol relaxation of the defect in the perfect supercell, with a search for lower electronic states, in our DFT code (288 atoms): 1,404 s on 16 vCPUs (AMD EPYC).", "PBEsol single point of the host alone in the perfect supercell, on a finer mesh, in our DFT code (288 atoms): 49 s on one H200.", "PBEsol single point of the defect in the perfect supercell, on a finer mesh, in our DFT code (288 atoms): 70 s on one H200.", "r²SCAN single point of the defect in the perfect supercell, with a search for lower electronic states, in our DFT code (288 atoms): 3,277 s on 16 vCPUs (AMD EPYC).", "r²SCAN single point of the host alone in the perfect supercell, with a search for lower electronic states, in our DFT code (288 atoms): 2,017 s on 16 vCPUs (AMD EPYC).", "RPBE single point of the defect in the perfect supercell, with a search for lower electronic states, in our DFT code (288 atoms): 1,766 s on 16 vCPUs (AMD EPYC).", "RPBE single point of the host alone in the perfect supercell, with a search for lower electronic states, in our DFT code (288 atoms): 1,355 s on 16 vCPUs (AMD EPYC)."]}